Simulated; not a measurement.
{"reaction": "WCl5 + SiH3OH → W(OSiH3)Cl4 + HCl", "site": "SiH3OH stands for a lone silanol, in its smallest model. The surface is silica.", "what": "Exchange. It breaks W–Cl and H–O, and makes W–O and H–Cl.", "about": "In area-selective deposition, unwanted growth often starts at a few sites or flaws of the surface that should stay bare. This is one first reaction at such a site, of a precursor, a fragment of one, an inhibitor, a co-reactant or a by-product. The second reactant is a small molecule that stands for one site of a surface, and its other groups only cap the bonds that would go on into the solid. It's free in the gas, so it lacks the solid's stiffness, crowding and neighbouring sites, and a cap that bends round and binds can set a value or a trend. Each molecule is taken as a monomer, though some dimerise, as many of Al's do. The entropies and rates are those of two free molecules, so they don't give a chance of sticking to a surface. The reaction was listed by rule, so the same pair may react faster in another way, and its molecules may never have been made. A complex may be held by a cap, and needn't be the lowest. Formulas show which atoms were joined at the start, and no multiple bonds.", "method": {"program": "PySCF 2.15.1, in Gaussian basis sets with density fitting. Elements beyond Kr have scalar-relativistic core potentials, and lighter ones no relativity.", "search": "The learned potential OrbMol-v2 searched each molecule's shapes, conformers and spins. It sought the path from random guesses with the bonds half made, and by drawing the free molecules together, and followed each saddle down on both sides. Isomers of one complex are taken to interconvert freely.", "structures": "The lowest few forms of each molecule and the lowest path's saddles were relaxed in ωB97X-D3(BJ), in def2-TZVP with def2-SVP on C and H. So were that path's intermediates, and the reactants' complex and the deepest one where the potential binds them by over 34 kJ/mol, in one whole spin. That functional also gave the harmonic vibrations (by finite differences), the dipoles, the Mayer bond orders and the Hirshfeld charges, whose free atoms are spherical, spin-restricted Hartree–Fock ones.", "energies": "Single points on those structures in def2-TZVPD, with no counterpoise correction. ωB97M-V is the main method, and each molecule has the spin that is lowest in it. Open shells are unrestricted, and so is a singlet saddle, pair's complex or molecule with a partly filled d shell, where ωB97X-D3(BJ) finds that lower. Those states were tested for stability only in that functional, from which the others start. The d⁰ molecules of Cr, Ru and Os were tested too, unless a doubt says otherwise, but are taken as open shells only where all four functionals prefer that by 8 kJ/mol or more, since exact exchange favours it. Other singlet molecules are restricted and untested. r²SCAN has no exact exchange, and usually puts barriers too low. Spin–orbit coupling is left out, but for the levels of free O, OH and halogen atoms, which are from separate first-order PBE0 runs in our DFT code.", "CCSD(T)": "On restricted Hartree–Fock orbitals with a frozen core, in def2-TZVPP, plus MP2's change on going to def2-QZVPP. It isn't extrapolated to a complete basis. Transition metals' outer s and p shells, and the d shells of Ga to Br and In to I, are correlated in these valence bases with no counterpoise correction, which overbinds their saddles and complexes (by up to 26 kJ/mol, or 39%, in a few tests in MP2).", "thermal_terms": "Ideal gases at 1 bar, of rigid rotors with unscaled harmonic vibrations, each in one conformer. The entropy of modes under about 100 cm⁻¹ is damped by Grimme's formula. All the methods share these terms.", "rates": "Transition-state theory from the free reactants over each saddle, with Eckart's tunnelling. That is in series with their meeting, as hard spheres 5 Å across, and with the products' parting, by detailed balance with such a meeting (or for a single product, with its falling apart at kT/h). They're forward rates, in the limit of high pressure, with any complex in a steady state. An error of 10 kJ/mol changes one eightfold at 300 °C. The shared entropies' error can be tenfold too, and isn't in the spread."}, "known_errors": ["Against measurements on small molecules, ωB97M-V missed three of our five marks. Its reaction enthalpies are off by 7 kJ/mol on average (8%) in 27 cases with no transition metal, which passed, and by 20 (24%) in 14 with one, which missed. Its 16 rates of abstraction are off threefold on average, which passed. Its 12 other rates are off twentyfold, and their changes between like cases by 106%, which missed. The worst are its only two of transition metals: Ti(NMe2)4 with NH3 is ten million times too slow, for no known reason, and Fe(CO)4 with H2, which changes spin, 20,000 times too fast. Its 20 activation energies are off by 7 kJ/mol (42%), which missed. In that order CCSD(T), which lacks that Ti case, is off by 6%, 16%, elevenfold, eightfold and 21%. Four more cases have no calculated rate. Nearly all the rates are of silanes and germanes, and none is of Mo, W, Ru, Rh or Ir, nor of an exchange between centres, a silylation, an addition to an oxo or a transfer of O.", "In 47 random cases with a rate, most of them small, a separate search from other random starts gave one over ten times higher in 1 (2%), by 300,000 times, and over ten times lower in 2.", "DFT refines only the potential's lowest saddle for a stage, unless that fails. ", "No site's model was checked against a measurement on a surface. So a small difference between two sites may be chance."], "molecules": {"WCl5": {"spin": "doublet", "reacting_bonds": ["W–Cl 2.30 Å, order 1.10"], "charges_e": ["W +0.51"], "dipole_D": 0.77, "symmetry_number": 6}, "SiH3OH": {"spin": "singlet", "reacting_bonds": ["H–O 0.96 Å, order 0.94"], "dipole_D": 1.35, "symmetry_number": 1}, "W(OSiH3)Cl4": {"spin": "doublet", "reacting_bonds": ["W–O 1.80 Å, order 1.26"], "charges_e": ["W +0.60"], "dipole_D": 3.42, "symmetry_number": 1}, "HCl": {"spin": "singlet", "reacting_bonds": ["H–Cl 1.28 Å, order 0.99"], "dipole_D": 1.26, "symmetry_number": 1}}, "reaction_enthalpy_at_298_K_kJ_mol": {"ωB97M-V": -47.7, "PW6B95-D3(BJ)": -38.8, "PBE0-D3(BJ)": -36.8, "r²SCAN-D4": -36.8, "CCSD(T)": -47.5, "range": "10.9 kJ/mol, 26% of their mean size", "signs": "agree"}, "of_which_zero_point_kJ_mol": -7.3, "reaction_entropy_at_298_K_J_mol_K": -14.2, "ωB97M-V_reaction_free_energy_at_1_bar_kJ_mol": {"100 °C": -42.1, "200 °C": -40.4, "300 °C": -38.7, "400 °C": -37.1}, "paths": [{"whole_spin": "doublet", "tries": 192, "path": "The lowest found. A lower one may exist.", "stages": [{"saddle_between": "the reactants' complex and the products' complex, by descents in DFT", "imaginary_mode_cm-1": "961i", "enthalpy_over_the_free_reactants_at_298_K_kJ_mol": {"ωB97M-V": -7.8, "PW6B95-D3(BJ)": -4.5, "PBE0-D3(BJ)": -9.2, "r²SCAN-D4": -13.1, "CCSD(T)": -8.8, "range": "8.6 kJ/mol, 99% of their mean size", "signs": "agree"}, "of_which_zero_point_kJ_mol": -6.7, "entropy_at_298_K_J_mol_K": -170.4, "parting": ["W–Cl 2.59 Å, order 0.51", "H–O 1.30 Å, order 0.31"], "forming": ["W–O 1.98 Å, order 0.75", "H–Cl 1.48 Å, order 0.61"], "charge_on_the_first_reactants_atoms_e": -0.04, "spin_on_them": 0.99, "structure_Å": "W 0.00 0.00 0.00; Cl 0.59 -0.97 -1.99; Cl 1.41 1.70 -0.38; Cl -0.79 1.09 1.90; Cl 1.16 -1.46 1.22; Cl -1.96 -1.70 0.16; O -1.63 0.69 -0.90; H -2.19 -0.44 -0.57; Si -2.43 2.17 -0.73; H -3.11 2.39 -2.03; H -3.41 2.04 0.36; H -1.42 3.21 -0.47"}], "lowest_complexes_found": [{"what": "the reactants' complex", "enthalpy_over_the_free_reactants_at_298_K_kJ_mol": {"ωB97M-V": -70.8, "PW6B95-D3(BJ)": -67.8, "PBE0-D3(BJ)": -65.8, "r²SCAN-D4": -65.0, "range": "5.8 kJ/mol, 9% of their mean size", "signs": "agree"}, "entropy_at_298_K_J_mol_K": -159.7, "parting": ["W–Cl 2.32 Å, order 1.04", "H–O 0.97 Å, order 0.90"], "forming": ["W–O 2.19 Å, order 0.38", "H–Cl 2.74 Å, order 0.00"], "charge_on_the_first_reactants_atoms_e": -0.19, "spin_on_them": 0.98}]}], "rates": {"°C": [100, 200, 300, 400], "log10_rate_constant_cm3_per_molecule_and_s": {"ωB97M-V": [-14.2, -14.3, -14.3, -14.2], "PW6B95-D3(BJ)": [-14.7, -14.7, -14.6, -14.5], "PBE0-D3(BJ)": [-14.0, -14.1, -14.1, -14.1], "r²SCAN-D4": [-13.5, -13.7, -13.8, -13.8], "CCSD(T)": [-14.1, -14.2, -14.2, -14.2], "range": [1.2, 1.0, 0.8, 0.7]}, "ωB97M-V_log10_chance_per_collision": [-4.8, -4.9, -4.9, -4.9], "ωB97M-V_limited_at_300_°C_by": "a saddle", "ωB97M-V_tunnelling_factor_at_the_highest_saddle": [1.0, 1.0, 1.0, 1.0]}, "doubts": ["An open 5d shell has strong spin–orbit coupling, which is left out, and can move these energies by tens of kJ/mol."], "run_times": ["search over shapes, conformers and spins, with the learned potential OrbMol-v2, 4 runs (2 to 10 atoms): 10 to 34 s each on 4 vCPUs (AMD EPYC).", "ωB97X-D3(BJ) relaxations and vibrations, and single points in four functionals, in PySCF (6 atoms): 1,793 s on 16 vCPUs (AMD EPYC).", "ωB97X-D3(BJ) relaxations and vibrations, and single points in four functionals, in PySCF, 2 runs (2 to 6 atoms): 8 to 55 s each on 4 vCPUs (AMD EPYC).", "ωB97X-D3(BJ) relaxations and vibrations, and single points in four functionals, in PySCF (10 atoms): 1,408 s on 8 vCPUs (AMD EPYC).", "search for a reaction's path, with the learned potential OrbMol-v2, 2 runs (12 atoms): 173 to 473 s each on 16 vCPUs (AMD EPYC, Intel Xeon).", "ωB97X-D3(BJ) saddle search and vibrations, and single points in four functionals, in PySCF (12 atoms): 4,659 s on 16 vCPUs (AMD EPYC).", "ωB97X-D3(BJ) relaxation of a complex, its vibrations, and single points in four functionals, in PySCF (12 atoms): 2,904 s on 16 vCPUs (AMD EPYC).", "CCSD(T) in PySCF, with no result as it passed its time limit: 24,004 s on 32 vCPUs (AMD EPYC).", "CCSD(T) in a triple-zeta basis, and MP2 in that and a quadruple-zeta one, in PySCF (12 atoms): 18,434 s on 60 vCPUs (AMD EPYC).", "CCSD(T) in a triple-zeta basis, and MP2 in that and a quadruple-zeta one, in PySCF (6 atoms): 5,439 s on 16 vCPUs (AMD EPYC).", "CCSD(T) in a triple-zeta basis, and MP2 in that and a quadruple-zeta one, in PySCF, 2 runs (2 to 6 atoms): 4 to 28 s each on 4 vCPUs (AMD EPYC).", "CCSD(T) in a triple-zeta basis, and MP2 in that and a quadruple-zeta one, in PySCF (10 atoms): 8,710 s on 32 vCPUs (AMD EPYC)."]}